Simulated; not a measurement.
{"formula": "LaAg2Al4Si", "space_group": "P4/nmm", "property": "orbital make-up of the electronic states", "method": {"name": "r²SCAN, with Löwdin's projections of the states", "program": "our DFT code", "known_error": "In our tests on 61 crystals, our DFT code and VASP agreed within 0.05 eV on a centre and 1 point on a share nine times in ten, but another choice of orbitals often changes a share by 10 to 60% of itself, and typically moves a centre by 0.1 eV, or by 0.3 for an early metal's d and 0.7 for a metal's p."}, "notes": ["Our DFT code projects the states on free atoms' orbitals, made orthogonal by Löwdin's method, and our own script averages over energy, so counts and shares are approximate.", "A shell's centre is the mean energy of the middle 80% of its filled states, over all its element's atoms, and its marks are the means around their 10% and 90% points. Its count includes its share of the bonds, so a formally empty shell has one too.", "Energies are from the Fermi level, and states are counted down to −12 eV, or −17 for La 5d, Al 3p and Si 3p. A shell may have gaps between its marks, so its centre is a mean and needn't be a level. Weight in a distant band can pull a mark far out, and the centre too.", "Densities of states are of both spins, and are converged to about 5%, except beside narrow peaks and in dips. Those at the Fermi level are averaged over about 0.1 eV, so beside a steep edge they take in its tail.", "The rest of the states lies in shells that aren't named, such as most elements' outer s, or in no orbital, as between the atoms. Most metals' empty p shells aren't projected on, so their neighbours' counts and shares take in part of that weight.", "The d shell of La is wide enough to take in part of the neighbours' states, so its weight in the filled states and at the Fermi level can be too high.", "The f shell of La is empty in the free atom, so its count is mixed in from other states, and its weight in the filled states and at the Fermi level depends much on the projection."], "structure": {"origin_choice": 2, "cell": {"a": 6.152, "c": 8.221}, "sites": [["La", "2a", 0.75, 0.25, 0], ["Ag", "2b", 0.75, 0.25, 0.5], ["Ag", "2c", 0.25, 0.25, 0.1509], ["Al", "8j", 0.0014, 0.0014, 0.6767], ["Si", "2c", 0.25, 0.25, 0.8492]], "relaxed_in": "r²SCAN", "starting_structure": "a guess, made by putting other elements into another crystal's structure, and relaxing or resizing it with learned potentials"}, "values": {"filled_shells": {"La 5d": {"electrons_per_atom": 2.3, "centre_eV": -2.63, "lower_mark_eV": -7.0, "upper_mark_eV": -0.5}, "La 4f": {"electrons_per_atom": 0.2, "centre_eV": -1.69, "lower_mark_eV": -5.4, "upper_mark_eV": -0.2}, "Ag 4d": {"electrons_per_atom": 9.7, "centre_eV": -6.41, "lower_mark_eV": -7.3, "upper_mark_eV": -5.3}, "Al 3p": {"electrons_per_atom": 2.2, "centre_eV": -3.67, "lower_mark_eV": -8.0, "upper_mark_eV": -0.9}, "Si 3p": {"electrons_per_atom": 3.0, "centre_eV": -3.47, "lower_mark_eV": -6.7, "upper_mark_eV": -1.2}}, "states_at_the_fermi_level_per_eV_per_atom": 0.23, "mean_states_per_eV_per_atom_in_ranges_from_the_fermi_level": {"−1.5 to 0 eV": 0.33, "−0.3 to 0 eV": 0.24, "0 to 0.3 eV": 0.23, "0 to 1.5 eV": 0.38}, "shares_at_the_fermi_level_percent": {"Al 3p": 37, "La 5d": 17, "Si 3p": 10, "La 4f": 6, "Ag 4d": 4, "the rest": 25}, "states_at_the_fermi_level_per_eV_per_atom_of_its_element": {"La 5d": 0.32, "La 4f": 0.11, "Ag 4d": 0.038, "Al 3p": 0.17, "Si 3p": 0.19}}, "ground_state": {"method": "r²SCAN", "program": "our DFT code", "energy_above_hull_meV_per_atom": 0, "magnetic_order": "none"}, "notes_on_the_results": {"notes": ["Within 1.5 eV of the Fermi level the density of states, per eV and atom and averaged over about 0.1 eV, is highest (0.91) at the upper end of that range. Within 1.5 eV of the Fermi level it is lowest (0.20) at +0.30 eV."]}, "run_times": {"this_property": ["Our DFT code, r²SCAN single point with density of states (16 atoms, 180 k-points, 968-point k-mesh for the density of states): 22 s on 16 vCPUs (AMD EPYC)."]}}